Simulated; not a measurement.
{"formula": "Lu15YO24", "space_group": "C2", "property": "dielectric response", "method": {"name": "r²SCAN perturbation theory, at 0 K", "program": "dft", "known_error": "In our tests against measurements, in r²SCAN, electronic permittivities of main-group and closed-shell compounds were typically 4% too high (65 crystals), and static ones under 20 were 4% off (85, mostly measured at room temperature)."}, "notes": ["The indices and the reflectance, at normal incidence, hold well below the gap and above the vibrations, and the polarisability is by Clausius and Mossotti's relation. A single permittivity is a mean over directions, and the single index and the reflectance follow from the mean electronic permittivity. The principal indices are listed lowest first, and the birefringence is their spread.", "Tensors have x along a and y in the plane of a and b, and a Born tensor is that of the atom at its site's listed position, with a row for each direction of the field. An element's sites are numbered in the structure's order.", "The listed frequencies are harmonic, at Γ and transverse, with each degenerate set given once. Stability away from Γ wasn't calculated.", "The static permittivity is for a cell that keeps its shape, so it leaves out any part from a piezoelectric strain.", "The remaining notes are on the crystal's structure and ground state.", "The gap in r²SCAN is typically 20 to 30% too narrow, by our tests."], "structure": {"cell": {"a": 14.66, "b": 10.375, "c": 10.372, "beta": 134.95}, "sites": [["Lu", "2a", 0, -0.0003, 0], ["Lu", "2a", 0, 0.5, 0], ["Lu", "2b", 0, 0.0663, 0.5], ["Lu", "4c", 0.0331, 0.2822, 0.7838], ["Lu", "4c", 0.0337, 0.7836, 0.2833], ["Lu", "4c", 0.2493, 0.0326, 0.0319], ["Lu", "4c", 0.2496, 0.0333, 0.5332], ["Lu", "4c", 0.2494, 0.2836, 0.2493], ["Lu", "4c", 0.2492, 0.7821, 0.2484], ["Y", "2b", 0, 0.5653, 0.5], ["O", "4c", 0.1083, 0.1531, 0.0111], ["O", "4c", 0.1082, 0.653, 0.2055], ["O", "4c", 0.1083, 0.9131, 0.511], ["O", "4c", 0.1104, 0.4108, 0.71], ["O", "4c", 0.1192, 0.8808, 0.9778], ["O", "4c", 0.1201, 0.1859, 0.4789], ["O", "4c", 0.1199, 0.381, 0.2618], ["O", "4c", 0.1214, 0.6862, 0.7648], ["O", "4c", 0.1522, 0.1404, 0.7821], ["O", "4c", 0.1522, 0.4247, 0.0227], ["O", "4c", 0.1531, 0.9247, 0.2829], ["O", "4c", 0.1549, 0.6437, 0.5235]], "relaxed_in": "r²SCAN", "starting_structure": "a guess, made by putting other elements into another crystal's structure, and relaxing or resizing it with learned potentials"}, "values": {"static_permittivity": 12.6, "electronic_permittivity": 3.87, "ionic_permittivity": 8.78, "refractive_index": 1.97, "principal_refractive_indices": [1.965, 1.967, 1.967], "birefringence": 0.001, "reflectance_below_the_gap": 0.106, "electronic_polarisability_Å3_per_formula_unit": 65.1, "static_permittivity_tensor": [[12.7, 0, 0], [0, 12.7, 0], [0, 0, 12.6]], "electronic_permittivity_tensor": [[3.87, 0, 0], [0, 3.87, 0], [0, 0, 3.86]], "born_charges_e": [{"site": "Lu1", "mean": 3.56, "tensor": [[4.03, 0, 0.16], [0, 3.41, 0], [0.21, 0, 3.25]]}, {"site": "Lu2", "mean": 3.56, "tensor": [[3.26, 0, 0.22], [0, 3.4, 0], [0.17, 0, 4.02]]}, {"site": "Lu3", "mean": 3.56, "tensor": [[4.02, 0, 0.17], [0, 3.39, 0], [0.22, 0, 3.28]]}, {"site": "Lu4", "mean": 3.56, "tensor": [[3.62, -0.29, -0.21], [-0.25, 3.44, 0.26], [-0.21, 0.29, 3.61]]}, {"site": "Lu5", "mean": 3.56, "tensor": [[3.61, 0.27, -0.2], [0.23, 3.45, -0.24], [-0.2, -0.27, 3.63]]}, {"site": "Lu6", "mean": 3.56, "tensor": [[3.44, -0.25, 0.02], [-0.28, 3.84, -0.3], [0.02, -0.26, 3.4]]}, {"site": "Lu7", "mean": 3.56, "tensor": [[3.4, 0.26, 0.02], [0.29, 3.85, 0.29], [0.02, 0.24, 3.42]]}, {"site": "Lu8", "mean": 3.73, "tensor": [[3.28, -0.62, -0.05], [-0.61, 3.73, 0.04], [0, -0.03, 4.19]]}, {"site": "Lu9", "mean": 3.74, "tensor": [[4.2, -0.04, 0.02], [0.03, 3.73, -0.65], [-0.03, -0.65, 3.28]]}, {"site": "Y", "mean": 3.69, "tensor": [[3.39, 0, 0.2], [0, 3.56, 0], [0.15, 0, 4.13]]}, {"site": "O1", "mean": -2.4, "tensor": [[-2.33, -0.35, 0.06], [-0.22, -2.66, 0], [0.02, -0.05, -2.23]]}, {"site": "O2", "mean": -2.41, "tensor": [[-2.23, -0.05, 0.02], [0.01, -2.66, -0.23], [0.06, -0.36, -2.33]]}, {"site": "O3", "mean": -2.41, "tensor": [[-2.33, 0.36, 0.06], [0.22, -2.65, -0.01], [0.02, 0.04, -2.23]]}, {"site": "O4", "mean": -2.43, "tensor": [[-2.29, 0.04, 0.02], [-0.01, -2.67, 0.22], [0.06, 0.33, -2.33]]}, {"site": "O5", "mean": -2.41, "tensor": [[-2.24, -0.06, -0.14], [-0.13, -2.32, -0.18], [-0.27, -0.16, -2.66]]}, {"site": "O6", "mean": -2.4, "tensor": [[-2.23, 0.06, -0.14], [0.13, -2.31, 0.17], [-0.27, 0.17, -2.67]]}, {"site": "O7", "mean": -2.4, "tensor": [[-2.66, -0.17, -0.27], [-0.18, -2.32, -0.14], [-0.14, -0.07, -2.23]]}, {"site": "O8", "mean": -2.41, "tensor": [[-2.68, 0.17, -0.27], [0.18, -2.32, 0.16], [-0.15, 0.08, -2.22]]}, {"site": "O9", "mean": -2.41, "tensor": [[-2.29, -0.09, 0.14], [-0.15, -2.24, 0.25], [0.2, 0.13, -2.69]]}, {"site": "O10", "mean": -2.4, "tensor": [[-2.68, -0.13, 0.2], [-0.25, -2.24, 0.15], [0.13, 0.09, -2.29]]}, {"site": "O11", "mean": -2.4, "tensor": [[-2.29, 0.09, 0.15], [0.15, -2.25, -0.26], [0.2, -0.14, -2.67]]}, {"site": "O12", "mean": -2.42, "tensor": [[-2.65, 0.16, 0.21], [0.27, -2.29, -0.16], [0.15, -0.09, -2.33]]}], "infrared_active_frequencies_cm-1": [83, 89, 89, 90, 96, 97, 97, 98, 99, 102, 103, 104, 113, 113, 114, 118, 124, 124, 127, 130, 132, 133, 134, 134, 142, 143, 144, 145, 151, 152, 172, 173, 176, 176, 176, 178, 178, 179, 179, 194, 195, 197, 225, 228, 236, 285, 286, 291, 315, 317, 319, 321, 323, 325, 326, 332, 333, 333, 334, 337, 339, 341, 344, 361, 362, 362, 364, 364, 365, 368, 369, 370, 372, 373, 373, 390, 390, 395, 397, 400, 401, 404, 415, 415, 417, 427, 427, 429, 446, 451, 452, 452, 457, 479, 481, 482, 492, 492, 493, 509, 511, 512, 526, 540, 541, 544, 570, 570, 572, 587, 593, 593, 601, 602, 612, 614, 614], "permittivity_that_each_adds": [0.0, 0.01, 0.01, 0.01, 0.0, 0.0, 0.0, 0.0, 0.0, 0.0, 0.0, 0.0, 0.0, 0.0, 0.0, 0.0, 0.01, 0.02, 0.02, 0.04, 0.02, 0.02, 0.0, 0.01, 0.01, 0.0, 0.0, 0.0, 0.01, 0.0, 0.0, 0.0, 0.0, 0.0, 0.0, 0.01, 0.0, 0.0, 0.0, 0.0, 0.0, 0.01, 0.0, 0.01, 0.05, 1.59, 1.56, 1.5, 0.03, 0.27, 0.25, 0.24, 0.0, 0.03, 0.0, 0.01, 0.28, 0.22, 0.13, 0.18, 0.14, 0.0, 0.0, 0.01, 0.0, 0.0, 0.0, 0.02, 0.01, 0.0, 0.57, 0.3, 0.57, 0.09, 0.24, 0.0, 0.0, 0.0, 0.0, 0.0, 0.0, 0.0, 0.0, 0.0, 0.0, 0.01, 0.02, 0.01, 0.0, 0.0, 0.0, 0.0, 0.0, 0.01, 0.02, 0.02, 0.0, 0.0, 0.0, 0.0, 0.0, 0.0, 0.0, 0.0, 0.0, 0.0, 0.04, 0.04, 0.04, 0.0, 0.0, 0.0, 0.0, 0.0, 0.0, 0.0, 0.0], "other_optical_frequencies_cm-1": [], "highest_polar_longitudinal_frequency_cm-1": 617}, "ground_state": {"method": "r²SCAN", "program": "dft", "energy_above_hull_meV_per_atom": 1, "magnetic_order": "none"}, "notes_on_the_results": {"notes": ["Of the 8.78 that the ions add to the mean permittivity, 1.59 comes from the vibration at 285 cm⁻¹ (kinetic energy 91% O), 1.56 from that at 286 cm⁻¹ (91% O) and 1.50 from that at 291 cm⁻¹ (87% O). The polar vibrations' mean frequency, weighted by what each adds and taken over inverse squares, is 301 cm⁻¹. That leaves out those under 130 cm⁻¹, which together add only 0.08.", "The lowest optical vibration's kinetic energy is 96% Lu, and the highest one's 98% O."]}, "run_times": {"this_property": ["r²SCAN DFPT Γ-point phonons, permittivity and Born charges with their ground state (40 atoms, 24 k-points, further k-points of its own for the field's response): 7.2 min on 16 vCPUs (Intel Xeon)."]}}